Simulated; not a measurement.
{"formula": "Ba5(O2)(PO4)3", "space_group": "P6_3/m", "property": "magnetic ground state among collinear orders", "method": {"name": "r²SCAN", "program": "dft", "known_error": "On insulators without a U in our tests, it told rightly whether a magnet has a net moment or is an antiferromagnet in 124 of 135, missed measured ordered moments by 0.4 μB on average, and gave an order to 9 of 22 that really have none. Its competing phases and elements may have used any of our builds. Put on one zero, their energies agreed within 0.13 meV per atom in nine of ten, but about one magnetic run in fifty ended in another state."}, "notes": ["The moments are spins alone, and a site's is that within a sphere whose radius is about 0.4 of its atom's shortest bond.", "A label such as O1 counts that element's sites, in the structure's order.", "Where the moments lie on non-metals, the gap in r²SCAN can be far narrower than a hybrid functional's."], "caution": "Some of these results are doubtful; see the notes after them.", "values": {"magnetic_order": "antiferromagnetic", "kind_of_order_is_decided_in_this_method": true, "net_moment_μB_per_formula_unit": 0.0, "site_moments_μB": {"O1": [0.3, -0.3]}, "list_of_orders_from_another_structure_or_filling": [{"order": "spins opposed in all of the O1–O1 pairs at 2.53 Å and 2/3 at 10.23 Å", "energy_meV_per_magnetic_atom": -36}, {"order": "spins opposed in none of the O1–O1 pairs at 2.53 Å and 2/3 at 10.23 Å", "energy_meV_per_magnetic_atom": -33}, {"order": "parallel spins", "energy_meV_per_magnetic_atom": 0}, {"order": "spins opposed in half of the O1–O1 pairs at 2.53 Å and 2/3 at 10.23 Å", "energy_meV_per_magnetic_atom": 10.1}, {"order": "the ground state's order (spins opposed in all of the O1–O1 pairs at 2.53 Å and none at 10.23 Å)", "energy_meV_per_magnetic_atom": 54}]}, "structure": {"cell": {"a": 10.199, "c": 7.75}, "sites": [["Ba", "4f", "1/3", "2/3", -0.0002], ["Ba", "6h", 0.0176, 0.2584, 0.25], ["P", "6h", 0.4038, 0.3697, 0.25], ["O", "4e", 0, 0, 0.085], ["O", "6h", 0.139, 0.66, 0.25], ["O", "6h", 0.5388, 0.1179, 0.25], ["O", "12i", 0.0827, 0.3503, 0.588]], "relaxed_in": "r²SCAN", "starting_structure": "a guess, made by putting other elements into another crystal's structure, and relaxing or resizing it with learned potentials"}, "ground_state": {"method": "r²SCAN", "program": "dft", "energy_above_hull_meV_per_atom": 0}, "notes_on_the_results": {"notes": ["By their coarse meshes of k-points, the list's energies can be several meV off.", "Spins are parallel out to 1.32 Å, and opposed in all of the O1–O1 pairs at 2.56 Å. The spins form (001) layers 1.3 to 2.6 Å apart, two up and two down.", "This is the lowest state found from six collinear starts. The list's distances and energies, per magnetic atom, are from rougher runs with fewer k-points, on the structure to which parallel spins first relaxed. With the two compared states relaxed and with the full k-points, this state lies 3.5 meV per magnetic atom below parallel spins. The list leaves out the state without moments, which lies at +150. In the list, the states at 0 and +54 are metals. The atoms that count as magnetic here are 1/7 of the O.", "Parallel spins gain 39 meV per magnetic atom by a distortion that changes the crystal's symmetry, to which an opposed order led, and the comparison allows for that.", "A distortion to a lower symmetry strains the crystal by up to 0.3% and shifts atoms by up to 0.06 Å, which is averaged out in the structure that is given.", "The list is from before parallel spins gained 39 meV per magnetic atom, so its differences hold much of that gain, and aren't couplings of the spins."]}}